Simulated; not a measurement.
{"property": "nucleation of a metal on a surface: a small cluster, flat against heaped", "metal": "Pd", "atoms": 4, "substrate": "bare ZrN(100)", "series": ["Pd clusters on bare ZrN(100), by the number of atoms", "Clusters of 4 atoms on bare ZrN(100), by the metal", "Clusters of 4 Pd atoms, by the substrate"], "slab": "The slab was cut from the bulk crystal, with 4 atomic layers. The lowest 2 are held at the bulk's places. Its cell has 104 atoms. ", "method": "Plane-wave PAW DFT, with a dipole correction, a 3×3 k-mesh and 0.15 eV of Gaussian smearing, from which the energies are extrapolated to none. r²SCAN+rVV10 (cutoff 510 eV) chose the structures. RPBE (510 eV) and PBEsol (510 eV) relaxed those again wherever they give a value, with no wider search. All are on r²SCAN+rVV10's lattice. In the DFT code each final energy had a search for lower electronic states with collinear spins, which doesn't try every magnetic order. There is no spin–orbit, zero-point or thermal term, and no vibrations were calculated. The free atom is in each method's lowest state, which needn't be the real atom's.", "search": "The learned potentials PET-MAD-S v1.6.0 and PET-OMat-S v1.0.0 (with D3) and a third one relaxed 466 random, grown and altered starts, and any that split or came within 4.3 Å of its periodic image was dropped. r²SCAN+rVV10 at 450 eV on a 2×2 k-mesh shifted off Γ began to relax 17 of their low structures, and went on with 5, of which 3 had the full settings. A potential also chose some of the relaxations' steps, but every structure here ends on DFT's own forces (at most 0.06 eV/Å, or 0.08 in the other relaxed methods).", "definitions": "A cluster is heaped if an atom sits on top of others, or stands over 1.2 Å above one and clearly further from the slab, so an upright one counts. Any other is called flat, and can be tilted, puckered or even three-dimensional. Either may be a saddle. One under which a bond of the slab has parted counts apart, as reacted. Reactions, alloying and defects weren't searched for. But for their difference, the energies are of the lower of flat and heaped, and a positive binding is a gain.", "known_errors": "This method missed our own marks against measurements. In r²SCAN+rVV10, dimers' binding on metals had a median error of 47% (0.09 eV; always guessing the measured median gives 34%), too strong in 6 of 14, with the right sign in 10 of 11 changes over 0.1 eV. Lone atoms' binding, nearly all on metals, had a median error of 26% (0.53 eV; always guessing the measured median gives 15%), too strong in 21 of 26, with the right sign in 48 of 62 changes over 0.1 eV. Whether the flat cluster of six is the lower gave the observed wetting in 50 of 59 pairs, and wrongly said 'wets' in 9 and 'does not wet' in 0, while guessing that metals alone are wetted gets 50. No nitride, silica or passivated face was among these. A search of twice the effort from another seed, on 25 random pairs of this sort, ended over 0.1 eV lower for 8 of 129 structures and as much higher for 1 (by at most 1.2 eV, or 11% of that one's binding against free atoms). It found 6 forms that the first hadn't, and missed 3. With a denser mesh (and a metal one layer thicker) or a wider sheet, the binding per atom of 12 clusters of four against free atoms moved by at most 0.09 eV (2%). Heaped less flat moved by at most 0.11 eV (10% of its mean size), but for one case whose new search missed the lowest heap, by 2.0 eV.", "doubts": ["Bulk Pd is magnetic in r²SCAN+rVV10 and RPBE, which the real metal isn't.", "Some of these results are doubtful; see the notes after them."], "note": "Its flat form's atoms differ in height by 1.2 Å, so that form isn't a level layer.", "energies_eV": {"heaped less flat, for the whole cluster (positive if flat is lower)": {"r²SCAN+rVV10": -0.19}, "binding per atom, against lone adatoms": {"r²SCAN+rVV10": 0.42, "RPBE": 0.41, "PBEsol": 0.55}, "binding of the last atom, against a lone adatom": {"r²SCAN+rVV10": 0.78, "RPBE": 0.7, "PBEsol": 1.0}, "energy per atom over the bulk metal": {"r²SCAN+rVV10": 0.55, "RPBE": 0.32, "PBEsol": 0.56}, "binding per atom, against free atoms": {"r²SCAN+rVV10": 3.89, "RPBE": 2.77, "PBEsol": 3.89}, "binding against two clusters, of 2 and 2 atoms": {"r²SCAN+rVV10": 0.69, "RPBE": 0.73, "PBEsol": 0.79}}, "agreement_on_the_sign": {"binding per atom, against lone adatoms": "all 3 methods agree"}, "changes_of_form": ["In RPBE the flat cluster became heaped.", "In PBEsol the flat cluster became heaped."], "structures_in_r²SCAN+rVV10": {"surface_cell_ang": [[11.67, 0.0], [0.0, 11.67]], "flat": {"shape": "three-dimensional", "raised_atoms": 0, "distances_between_neighbours_ang": [2.62, 2.62, 2.65, 2.86, 2.86], "each_atom's_nearest_in_the_slab_ang": ["N 2.05", "N 2.08", "N 2.05", "Zr 2.93"], "heights_over_the_clean_slab's_highest_atom_but_H_ang": [1.83, 1.87, 1.83, 3.01], "largest_move_of_a_slab_atom_but_H_ang": 0.27, "bader_charge_e": -1.62, "atoms'_Hirshfeld_moments_muB": [0.0, 0.0, 0.0, 0.0], "moment_of_the_cell_muB": 0.0, "work_function_eV": 3.56, "binding_within_the_cluster_lifted_off_and_frozen_eV": 6.28, "binding_of_that_frozen_cluster_to_the_slab_eV": 9.11, "distance_to_its_periodic_image_ang": 7.3, "atoms_from_its_middle_ang": ["Pd 2.15 0.71 -0.30", "Pd 0.29 -1.45 -0.26", "Pd -2.26 -0.16 -0.31", "Pd -0.18 0.90 0.87"], "nearest_slab_atoms_ang": ["N -2.37 0.02 -2.35", "N 2.17 0.93 -2.35", "N 0.37 -1.87 -2.30", "Zr -0.11 0.54 -2.03", "Zr 2.65 -1.40 -2.18", "Zr -1.91 -2.31 -2.18", "Zr 4.41 1.35 -2.22", "Zr -4.60 -0.46 -2.22", "Zr -2.82 2.27 -2.23", "Zr 1.72 3.18 -2.24", "Zr 0.82 -4.08 -2.24"]}, "heaped": {"shape": "three-dimensional", "raised_atoms": 1, "distances_between_neighbours_ang": [2.58, 2.6, 2.6, 2.78, 2.78], "each_atom's_nearest_in_the_slab_ang": ["N 2.10", "N 2.04", "Zr 3.71", "N 2.10"], "heights_over_the_clean_slab's_highest_atom_but_H_ang": [1.88, 1.81, 3.67, 1.88], "largest_move_of_a_slab_atom_but_H_ang": 0.23, "bader_charge_e": -1.43, "atoms'_Hirshfeld_moments_muB": [0.0, 0.0, 0.0, 0.0], "moment_of_the_cell_muB": 0.0, "work_function_eV": 3.41, "binding_within_the_cluster_lifted_off_and_frozen_eV": 6.8, "binding_of_that_frozen_cluster_to_the_slab_eV": 8.77, "distance_to_its_periodic_image_ang": 8.0, "atoms_from_its_middle_ang": ["Pd 0.21 1.94 -0.43", "Pd -1.45 -0.29 -0.50", "Pd 0.31 0.06 1.36", "Pd 0.94 -1.71 -0.43"], "nearest_slab_atoms_ang": ["N -1.68 -0.33 -2.53", "N 1.10 -2.16 -2.48", "N 0.18 2.43 -2.48", "Zr 0.69 0.14 -2.33", "Zr -1.20 -2.61 -2.35", "Zr -2.11 1.95 -2.35", "Zr 2.45 2.84 -2.40", "Zr 3.36 -1.68 -2.40", "Zr -3.90 -0.78 -2.40", "Zr 1.54 -4.38 -2.41", "Zr -0.27 4.64 -2.42"]}}, "lone_adatom": {"binding_against_the_free_atom_eV": {"r²SCAN+rVV10": 3.47, "RPBE": 2.36, "PBEsol": 3.33}, "in_r²SCAN+rVV10": {"each_atom's_nearest_in_the_slab_ang": ["N 2.08"], "heights_over_the_clean_slab's_highest_atom_but_H_ang": [1.85], "largest_move_of_a_slab_atom_but_H_ang": 0.23, "bader_charge_e": -0.71, "atoms'_Hirshfeld_moments_muB": [0.6], "moment_of_the_cell_muB": 0.5, "work_function_eV": 2.98}}, "free_atom's_unpaired_electrons": {"r²SCAN+rVV10": 0.0, "RPBE": 0.0, "PBEsol": 0.0}, "bulk_metal_cohesive_energy_eV": {"r²SCAN+rVV10": 4.44, "RPBE": 3.09, "PBEsol": 4.44}, "clean_slab_in_r²SCAN+rVV10": {"work_function_eV": 2.29}, "other_runs": "Those of the lone adatom, the clean slab and the other references are in this pair's record of two atoms, and each smaller cluster's in its own.", "notes_on_the_results": {"doubts": ["The program questioned the state or energy of the heaped cluster of 3 in r²SCAN+rVV10 (density_in_vacuum), the heaped cluster of 3 in RPBE (density_in_vacuum), the flat cluster in RPBE (density_in_vacuum), the heaped cluster in r²SCAN+rVV10 (density_in_vacuum) and the heaped cluster in RPBE (density_in_vacuum)."]}, "run_times": ["relaxations with a learned potential, and not DFT, 5 runs (108 atoms): 1 to 16 s each on one shared H100.", "search for a cluster's structures on the learned potential PET-MAD-S v1.6.0 (108 atoms): 654 s on 8 vCPUs (AMD EPYC).", "search for a cluster's structures on the learned potential PET-OMat-S v1.0.0 (108 atoms): 393 s on 8 vCPUs (AMD EPYC).", "r²SCAN+rVV10 points of a first look at a cluster, in the DFT code, 6 runs (108 atoms): 142 to 356 s each on 8 vCPUs (AMD EPYC, Intel Xeon).", "r²SCAN+rVV10 points of a first look at a cluster (first steps chosen on PET-MAD-S v1.6.0, corrected to them), in the DFT code, 7 runs (108 atoms): 140 to 431 s each on 8 vCPUs (AMD EPYC, Intel Xeon).", "r²SCAN+rVV10 points of a first look at a cluster (first steps chosen on PET-OMat-S v1.0.0, corrected to them), in the DFT code, 4 runs (108 atoms): 115 to 337 s each on 8 vCPUs (AMD EPYC, Intel Xeon).", "r²SCAN+rVV10 points that relax a cluster (first steps chosen on PET-MAD-S v1.6.0, corrected to them), in the DFT code (108 atoms): 577 s on 8 vCPUs (Intel Xeon).", "r²SCAN+rVV10 points that relax a cluster, with the search for lower states (first steps chosen on PET-OMat-S v1.0.0, corrected to them), in the DFT code, 2 runs (108 atoms): 1,139 to 2,797 s each on 32 vCPUs (AMD EPYC, Intel Xeon).", "r²SCAN+rVV10 points that relax a cluster, with the search for lower states (first steps chosen on PET-MAD-S v1.6.0, corrected to them), in the DFT code (108 atoms): 1,631 s on 32 vCPUs (Intel Xeon).", "RPBE points that relax a cluster, with the search for lower states (first steps chosen on PET-OMat-S v1.0.0, corrected to them), in the DFT code (108 atoms): 1,621 s on 32 vCPUs (Intel Xeon).", "PBEsol points that relax a cluster, with the search for lower states (first steps chosen on PET-OMat-S v1.0.0, corrected to them), in the DFT code (108 atoms): 508 s on 32 vCPUs (AMD EPYC).", "r²SCAN+rVV10 single points of a cluster lifted off its slab, with the search for lower states, in the DFT code, 2 runs (4 atoms): 90 to 134 s each on 8 vCPUs (AMD EPYC, Intel Xeon).", "RPBE points that relax a cluster, with the search for lower states (first steps chosen on PET-MAD-S v1.6.0, corrected to them), in the DFT code (108 atoms): 1,101 s on 32 vCPUs (Intel Xeon).", "PBEsol points that relax a cluster, with the search for lower states (first steps chosen on PET-MAD-S v1.6.0, corrected to them), in the DFT code (108 atoms): 309 s on 32 vCPUs (AMD EPYC)."]}